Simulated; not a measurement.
{"subject": "A substitution in water: the Si–O bond of Si–OH at a corner of the cage Si₄O₆, whose other corners bear H, attacked in water by water, with 3 further water molecules", "context": "The cluster is a free molecule that stands for one site of SiO₂, with no lattice to hold it. The etchant is met in rinses and every aqueous bath. Clusters and etchants are crossed systematically, so this needn't be a workable etch, and one step's rate isn't a film's etch rate.", "cluster_smiles": "O1[SiH]2O[SiH]3O[SiH]1O[Si:1]([OH:2])(O2)O3", "etchant_smiles": "[OH2:3]", "numbered_atoms": "1 is the centre, 2 leaves it, and 3 or an atom like it attacks. Protons on N, O, S and halogens are free to move, so the names are of the starting forms.", "total_charge": 0, "method": {"search": "A learned potential (OrbMol-v2), with a correction for the solvent that we fitted to DFT, searched at random for the complexes, intermediates and saddles, with protons passing directly or by way of the other molecules. It kept only paths on which the named etchant breaks the named bond, though a water may bind the centre too, and which leave the cluster's other bonds whole. So an attack by another of the molecules, on another bond or on a capping group may be faster. Most of that search ran on a quicker network that we taught to copy the potential, which then refined the lowest. All structures are closed shells, so no path by way of radicals, or of the solid's own electrons and holes, was searched.", "structures_and_vibrations": "B3LYP-D4 in PySCF, in a C-PCM continuum of water with SMD's radii (but at least 2 Å for metals), then converged the lowest candidates, followed each saddle downhill to both its ends by relaxations in short steps, and gave the vibrations, by differences of its forces. Its basis is def2-SVP on H to F, and def2-TZVP on heavier atoms without the main groups' f functions, with diffuse functions on N, chalcogens and halogens. Every structure, vibration and energy here is from DFT or beyond. ", "energies": "Final energies are single points by PySCF, in the def2-TZVPD basis with density fitting, in SMD's continuum of water at 25 °C, with SMD18's radii for Br and I and at least 2 Å for each metal. Elements past Kr have def2's scalar-relativistic core potentials, and there is no other relativity, no spin–orbit coupling and no counterpoise correction. The second continuum is C-PCM, with 1.2 times the van der Waals radii (1.32 Å for H, and at least 2.4 Å for metals) and no surface tensions. The values in a vacuum are on the same structures. There most ions with two or more negative charges don't bind their last electrons, which only the basis holds in.", "charges_and_bond_orders": "Charges, Wiberg's bond orders (both in intrinsic atomic orbitals) and frontier levels are ωB97M-V's in SMD. Atoms are numbered by their lines in that point's own structure, and angles are in degrees.", "free_energies": "A free energy adds to each method's energy the zero-point and thermal terms of a rigid rotor and harmonic oscillator, with Grimme's free-rotor entropy for soft modes, at 1 mol/L. Each state is the lowest arrangement that was found for it, with no symmetry number or entropy of conformers, so values are for one bond. Changes of conformer and of hydrogen bonds, the moves of protons away from an intermediate's centre or within the reactants' and products' complexes, and a metal's uptake of water are all taken to be fast.", "barriers_and_rates": "The barrier is the largest rise in free energy along the path, from the separate reactants, their complex, or any intermediate that is reached before that rise's top. B3LYP-D4, with estimated thermal terms, judges which minima off the path are so reached. But where such a minimum seemed deep enough to raise the barrier, and its way in lay within about 30 kJ/mol of that top, ωB97M-V at 25 °C settles it for all methods. Every method's barrier is along the path that is lowest by ωB97M-V, which needn't be its own lowest. Rates are Eyring's, with no tunnelling or recrossing. The continuum is that of pure water at 25 °C at every temperature, which is a rough stand-in for a hot or concentrated bath, and its own entropy is counted in the energy. Bringing molecules together costs a gas's entropy here, so a barrier from the separate reactants probably grows too fast with temperature, by roughly 15 kJ/mol in 100 K, and these rates give no reliable activation energy."}, "known_errors": "These calculations missed their check against measurements, in every method. On 31 measured rates of molecules in water, ωB97M-V's barriers are 13 kJ/mol (17%) off on average, which is over a hundredfold in rate. It orders 49 of 53 clearly different pairs of molecules' rates rightly, but its differences are about as far off as the measured ones are large. Against 19 etch rates of Si, Ge and their compounds, each taken as one site's barrier, it's 27 kJ/mol (30%) off, and orders only 16 of 21 clear pairs rightly, so it doesn't predict selectivities. Its 22 activation energies are 30 kJ/mol (51%) too low on average. No molecule tested an oxidation, fluoride's attack on Si, or any bond of Si or Ge but Si–O, and nothing tested HfO₂, ZrO₂, a low-k film or any III–V compound but AlN. For Si–O bonds, ωB97M-V's barriers are 13 kJ/mol (19%) too high on average for four methylsiloxanes with H₃O⁺ and OH⁻, but 30 (30%) too low against six etch rates of silica. In our own tests, three new searches in place of the one, with an earlier and less thorough way of following them up, moved 102 barriers by 4 kJ/mol (6%) on average, 13 of them by over 10, and by at most 26. Converging and vibrating the structures again in a triple-zeta basis on every atom moved 21 smaller cases' barriers by 1.2 kJ/mol (1.4%) on average, and by at most 4. The forces leave out the grid's response. Adding it, on a finer grid, moved 34 structures' free energies by 0.3 kJ/mol on average (0.4% of a typical barrier), and by at most 3.", "separate_reactants": {"about": "The zero of every level is the cluster alone at 1 mol/L, and the etchant together with its waters at 13.8 mol/L, which is pure water's 55.3 shared among such clusters, each in the continuum.", "cluster": {"centre": "Si2", "centre's_charge": 1.95, "centre's_neighbours": [{"atoms": "Si2–O1", "group": "OH, which leaves", "length_ang": 1.6, "bond_order": 0.84, "charge": -0.88, "hydrogen_bonds_accepted": 0}, {"atoms": "Si2–O3", "group": "O(Si)", "length_ang": 1.649, "bond_order": 0.7, "charge": -1.01, "hydrogen_bonds_accepted": 0, "angle_from_the_leaving_atom": 110}, {"atoms": "Si2–O10", "group": "O(Si)", "length_ang": 1.654, "bond_order": 0.69, "charge": -1.02, "hydrogen_bonds_accepted": 0, "angle_from_the_leaving_atom": 115}, {"atoms": "Si2–O11", "group": "O(Si)", "length_ang": 1.654, "bond_order": 0.69, "charge": -1.02, "hydrogen_bonds_accepted": 0, "angle_from_the_leaving_atom": 115}], "highest_filled_eV": -12.014, "lowest_empty_eV": 0.717}, "etchant_with_its_waters": {"molecules": "4 H₂O", "highest_filled_eV": -11.552}}, "mechanism": "associative: the centre takes a new group, and the bond breaks afterwards", "lowest_path_found": [{"point": "the reactants' complex", "molecules": "Si₄H₄O₇ + 4 H₂O", "free_energy_at_25_C_kJ_per_mol": {"ωB97M-V": 12.8, "PBE0-D3(BJ)": 8.0, "r²SCAN-D4": 7.2, "LC-ωPBE-D3(BJ)": 13.4, "ωB97M-V in C-PCM": 14.4}, "energy_without_thermal_terms_by_ωB97M-V_kJ_per_mol": -37.8, "centre": "Si8", "centre's_charge": 1.93, "centre's_neighbours": [{"atoms": "Si8–O9", "group": "OH, which leaves", "length_ang": 1.588, "bond_order": 0.89, "charge": -0.91, "hydrogen_bonds_accepted": 0}, {"atoms": "Si8–O7", "group": "O(Si)", "length_ang": 1.667, "bond_order": 0.66, "charge": -1.01, "hydrogen_bonds_accepted": 1, "angle_from_the_leaving_atom": 115}, {"atoms": "Si8–O10", "group": "O(Si)", "length_ang": 1.649, "bond_order": 0.71, "charge": -1.01, "hydrogen_bonds_accepted": 0, "angle_from_the_leaving_atom": 113}, {"atoms": "Si8–O11", "group": "O(Si)", "length_ang": 1.663, "bond_order": 0.67, "charge": -1.01, "hydrogen_bonds_accepted": 1, "angle_from_the_leaving_atom": 115}]}, {"point": "saddle 1", "what": "Between the two ends of its descents, Si8–O13 forms.", "unstable_mode_per_cm": "115i", "that_mode_mostly_changes": ["Si8–O13"], "free_energy_at_25_C_kJ_per_mol": {"ωB97M-V": 35.7, "PBE0-D3(BJ)": 41.4, "r²SCAN-D4": 36.0, "LC-ωPBE-D3(BJ)": 40.2, "ωB97M-V in C-PCM": 36.6}, "energy_without_thermal_terms_by_ωB97M-V_kJ_per_mol": -17.9, "centre": "Si8", "centre's_charge": 1.89, "centre's_neighbours": [{"atoms": "Si8–O9", "group": "OH, which leaves", "length_ang": 1.622, "bond_order": 0.81, "charge": -0.88, "hydrogen_bonds_accepted": 0}, {"atoms": "Si8–O7", "group": "O(Si)", "length_ang": 1.698, "bond_order": 0.63, "charge": -1.02, "hydrogen_bonds_accepted": 0, "angle_from_the_leaving_atom": 98}, {"atoms": "Si8–O10", "group": "O(Si)", "length_ang": 1.663, "bond_order": 0.67, "charge": -1.01, "hydrogen_bonds_accepted": 0, "angle_from_the_leaving_atom": 123}, {"atoms": "Si8–O11", "group": "O(Si)", "length_ang": 1.673, "bond_order": 0.66, "charge": -1.01, "hydrogen_bonds_accepted": 1, "angle_from_the_leaving_atom": 122}, {"atoms": "Si8–O13", "group": "OH₂", "length_ang": 2.321, "bond_order": 0.2, "charge": -0.75, "hydrogen_bonds_accepted": 0, "angle_from_the_leaving_atom": 80}]}, {"point": "intermediate 1", "what": "an adduct", "molecules": "Si₄H₆O₈ + 3 H₂O", "free_energy_at_25_C_kJ_per_mol": {"ωB97M-V": 24.7, "PBE0-D3(BJ)": 24.9, "r²SCAN-D4": 21.0, "LC-ωPBE-D3(BJ)": 22.6, "ωB97M-V in C-PCM": 30.1}, "energy_without_thermal_terms_by_ωB97M-V_kJ_per_mol": -27.8, "centre": "Si8", "centre's_charge": 1.87, "centre's_neighbours": [{"atoms": "Si8–O9", "group": "OH, which leaves", "length_ang": 1.652, "bond_order": 0.77, "charge": -0.89, "hydrogen_bonds_accepted": 0}, {"atoms": "Si8–O7", "group": "O(Si)", "length_ang": 1.704, "bond_order": 0.61, "charge": -1.01, "hydrogen_bonds_accepted": 1, "angle_from_the_leaving_atom": 122}, {"atoms": "Si8–O10", "group": "O(Si)", "length_ang": 1.766, "bond_order": 0.56, "charge": -1.03, "hydrogen_bonds_accepted": 0, "angle_from_the_leaving_atom": 92}, {"atoms": "Si8–O11", "group": "O(Si)", "length_ang": 1.689, "bond_order": 0.64, "charge": -1.02, "hydrogen_bonds_accepted": 0, "angle_from_the_leaving_atom": 129}, {"atoms": "Si8–O14", "group": "OH₂", "length_ang": 1.871, "bond_order": 0.42, "charge": -0.71, "hydrogen_bonds_accepted": 0, "angle_from_the_leaving_atom": 84}]}, {"point": "saddle 2", "what": "Between the two ends of its descents, H22 moves from O13 to O14.", "unstable_mode_per_cm": "397i", "that_mode_mostly_changes": ["O13–H22", "O14–H22"], "free_energy_at_25_C_kJ_per_mol": {"ωB97M-V": 40.6, "PBE0-D3(BJ)": 34.2, "r²SCAN-D4": 27.5, "LC-ωPBE-D3(BJ)": 36.9, "ωB97M-V in C-PCM": 46.7}, "energy_without_thermal_terms_by_ωB97M-V_kJ_per_mol": -11.9, "note": "By ωB97M-V, with the thermal terms, it lies under a neighbouring minimum, and so is no barrier from that side.", "centre": "Si8", "centre's_charge": 1.86, "centre's_neighbours": [{"atoms": "Si8–O9", "group": "OH, which leaves", "length_ang": 1.673, "bond_order": 0.72, "charge": -0.86, "hydrogen_bonds_accepted": 1}, {"atoms": "Si8–O7", "group": "O(Si)", "length_ang": 1.787, "bond_order": 0.54, "charge": -1.03, "hydrogen_bonds_accepted": 0, "angle_from_the_leaving_atom": 89}, {"atoms": "Si8–O10", "group": "O(Si)", "length_ang": 1.701, "bond_order": 0.64, "charge": -1.02, "hydrogen_bonds_accepted": 0, "angle_from_the_leaving_atom": 131}, {"atoms": "Si8–O11", "group": "O(Si)", "length_ang": 1.713, "bond_order": 0.6, "charge": -1.01, "hydrogen_bonds_accepted": 1, "angle_from_the_leaving_atom": 122}, {"atoms": "Si8–O13", "group": "OH", "length_ang": 1.796, "bond_order": 0.51, "charge": -0.79, "hydrogen_bonds_accepted": 1, "angle_from_the_leaving_atom": 86}], "other_changing_bonds": [{"atoms": "O13–H22", "length_ang": 1.261, "bond_order": 0.37}, {"atoms": "O14–H22", "length_ang": 1.162, "bond_order": 0.47}]}, {"point": "intermediate 2", "what": "an adduct", "molecules": "Si₄H₅O₈⁻ + H₃O⁺ + 2 H₂O", "free_energy_at_25_C_kJ_per_mol": {"ωB97M-V": 49.2, "PBE0-D3(BJ)": 42.8, "r²SCAN-D4": 36.3, "LC-ωPBE-D3(BJ)": 46.0, "ωB97M-V in C-PCM": 56.9}, "energy_without_thermal_terms_by_ωB97M-V_kJ_per_mol": -10.8, "centre": "Si8", "centre's_charge": 1.86, "centre's_neighbours": [{"atoms": "Si8–O9", "group": "OH, which leaves", "length_ang": 1.772, "bond_order": 0.54, "charge": -0.83, "hydrogen_bonds_accepted": 1}, {"atoms": "Si8–O7", "group": "O(Si)", "length_ang": 1.718, "bond_order": 0.6, "charge": -1.01, "hydrogen_bonds_accepted": 1, "angle_from_the_leaving_atom": 93}, {"atoms": "Si8–O10", "group": "O(Si)", "length_ang": 1.706, "bond_order": 0.63, "charge": -1.02, "hydrogen_bonds_accepted": 0, "angle_from_the_leaving_atom": 90}, {"atoms": "Si8–O11", "group": "O(Si)", "length_ang": 1.799, "bond_order": 0.53, "charge": -1.03, "hydrogen_bonds_accepted": 0, "angle_from_the_leaving_atom": 173}, {"atoms": "Si8–O12", "group": "OH", "length_ang": 1.678, "bond_order": 0.71, "charge": -0.86, "hydrogen_bonds_accepted": 1, "angle_from_the_leaving_atom": 86}]}, {"point": "saddle 3", "what": "Between the two ends of its descents, H26 moves from O15 to O9.", "unstable_mode_per_cm": "437i", "that_mode_mostly_changes": ["O9–H26", "O15–H26"], "free_energy_at_25_C_kJ_per_mol": {"ωB97M-V": 41.4, "PBE0-D3(BJ)": 35.1, "r²SCAN-D4": 28.4, "LC-ωPBE-D3(BJ)": 37.8, "ωB97M-V in C-PCM": 47.5}, "energy_without_thermal_terms_by_ωB97M-V_kJ_per_mol": -11.6, "note": "By ωB97M-V, with the thermal terms, it lies under a neighbouring minimum, and so is no barrier from that side.", "centre": "Si8", "centre's_charge": 1.86, "centre's_neighbours": [{"atoms": "Si8–O9", "group": "OH, which leaves", "length_ang": 1.797, "bond_order": 0.51, "charge": -0.79, "hydrogen_bonds_accepted": 1}, {"atoms": "Si8–O7", "group": "O(Si)", "length_ang": 1.787, "bond_order": 0.54, "charge": -1.03, "hydrogen_bonds_accepted": 0, "angle_from_the_leaving_atom": 173}, {"atoms": "Si8–O10", "group": "O(Si)", "length_ang": 1.713, "bond_order": 0.6, "charge": -1.01, "hydrogen_bonds_accepted": 1, "angle_from_the_leaving_atom": 93}, {"atoms": "Si8–O11", "group": "O(Si)", "length_ang": 1.701, "bond_order": 0.64, "charge": -1.02, "hydrogen_bonds_accepted": 0, "angle_from_the_leaving_atom": 89}, {"atoms": "Si8–O12", "group": "OH", "length_ang": 1.673, "bond_order": 0.72, "charge": -0.86, "hydrogen_bonds_accepted": 1, "angle_from_the_leaving_atom": 86}], "other_changing_bonds": [{"atoms": "O9–H26", "length_ang": 1.262, "bond_order": 0.37}, {"atoms": "O15–H26", "length_ang": 1.162, "bond_order": 0.47}]}, {"point": "intermediate 3", "what": "an adduct", "molecules": "Si₄H₆O₈ + 3 H₂O", "free_energy_at_25_C_kJ_per_mol": {"ωB97M-V": 25.6, "PBE0-D3(BJ)": 25.7, "r²SCAN-D4": 21.9, "LC-ωPBE-D3(BJ)": 23.5, "ωB97M-V in C-PCM": 31.4}, "energy_without_thermal_terms_by_ωB97M-V_kJ_per_mol": -27.6, "centre": "Si8", "centre's_charge": 1.87, "centre's_neighbours": [{"atoms": "Si8–O9", "group": "OH₂, which leaves", "length_ang": 1.869, "bond_order": 0.42, "charge": -0.71, "hydrogen_bonds_accepted": 0}, {"atoms": "Si8–O7", "group": "O(Si)", "length_ang": 1.767, "bond_order": 0.56, "charge": -1.03, "hydrogen_bonds_accepted": 0, "angle_from_the_leaving_atom": 175}, {"atoms": "Si8–O10", "group": "O(Si)", "length_ang": 1.704, "bond_order": 0.61, "charge": -1.01, "hydrogen_bonds_accepted": 1, "angle_from_the_leaving_atom": 90}, {"atoms": "Si8–O11", "group": "O(Si)", "length_ang": 1.689, "bond_order": 0.64, "charge": -1.02, "hydrogen_bonds_accepted": 0, "angle_from_the_leaving_atom": 86}, {"atoms": "Si8–O14", "group": "OH", "length_ang": 1.652, "bond_order": 0.77, "charge": -0.89, "hydrogen_bonds_accepted": 0, "angle_from_the_leaving_atom": 84}]}, {"point": "saddle 4", "what": "Between the two ends of its descents, Si8–O9 breaks.", "unstable_mode_per_cm": "110i", "that_mode_mostly_changes": ["Si8–O9"], "free_energy_at_25_C_kJ_per_mol": {"ωB97M-V": 33.2, "PBE0-D3(BJ)": 35.5, "r²SCAN-D4": 32.3, "LC-ωPBE-D3(BJ)": 34.2, "ωB97M-V in C-PCM": 37.1}, "energy_without_thermal_terms_by_ωB97M-V_kJ_per_mol": -16.7, "centre": "Si8", "centre's_charge": 1.89, "centre's_neighbours": [{"atoms": "Si8–O9", "group": "OH₂, which leaves", "length_ang": 2.326, "bond_order": 0.2, "charge": -0.75, "hydrogen_bonds_accepted": 0}, {"atoms": "Si8–O7", "group": "O(Si)", "length_ang": 1.665, "bond_order": 0.67, "charge": -1.01, "hydrogen_bonds_accepted": 0, "angle_from_the_leaving_atom": 82}, {"atoms": "Si8–O10", "group": "O(Si)", "length_ang": 1.673, "bond_order": 0.65, "charge": -1.0, "hydrogen_bonds_accepted": 1, "angle_from_the_leaving_atom": 80}, {"atoms": "Si8–O11", "group": "O(Si)", "length_ang": 1.695, "bond_order": 0.63, "charge": -1.02, "hydrogen_bonds_accepted": 0, "angle_from_the_leaving_atom": 178}, {"atoms": "Si8–O15", "group": "OH", "length_ang": 1.619, "bond_order": 0.82, "charge": -0.87, "hydrogen_bonds_accepted": 0, "angle_from_the_leaving_atom": 81}]}, {"point": "the products' complex", "molecules": "Si₄H₄O₇ + 4 H₂O", "free_energy_at_25_C_kJ_per_mol": {"ωB97M-V": 14.7, "PBE0-D3(BJ)": 9.8, "r²SCAN-D4": 9.1, "LC-ωPBE-D3(BJ)": 15.3, "ωB97M-V in C-PCM": 16.4}, "energy_without_thermal_terms_by_ωB97M-V_kJ_per_mol": -37.9, "centre": "Si8", "centre's_charge": 1.93, "centre's_neighbours": [{"atoms": "Si8–O9", "group": "OH₂, which leaves", "length_ang": 3.534, "bond_order": 0, "charge": -0.77, "hydrogen_bonds_accepted": 1}, {"atoms": "Si8–O7", "group": "O(Si)", "length_ang": 1.667, "bond_order": 0.66, "charge": -1.01, "hydrogen_bonds_accepted": 1}, {"atoms": "Si8–O10", "group": "O(Si)", "length_ang": 1.663, "bond_order": 0.67, "charge": -1.01, "hydrogen_bonds_accepted": 1}, {"atoms": "Si8–O11", "group": "O(Si)", "length_ang": 1.649, "bond_order": 0.71, "charge": -1.01, "hydrogen_bonds_accepted": 0}, {"atoms": "Si8–O15", "group": "OH", "length_ang": 1.588, "bond_order": 0.89, "charge": -0.91, "hydrogen_bonds_accepted": 0}]}], "barrier": {"at_25_C_kJ_per_mol": {"ωB97M-V": 49.2, "PBE0-D3(BJ)": 42.8, "r²SCAN-D4": 36.3, "LC-ωPBE-D3(BJ)": 46.0, "ωB97M-V in C-PCM": 56.9}, "range_over_the_methods_kJ_per_mol": 20.6, "that_range_as_percent_of_ωB97M-V's_barrier": 42, "by_ωB97M-V_it_runs": "from the separate reactants to intermediate 2", "its_parts_by_ωB97M-V_kJ_per_mol": {"energy_in_a_vacuum": -3.3, "the_continuum": -7.4, "zero_point_energy": 11.2, "thermal_enthalpy": -3.1, "minus_T_times_entropy": 51.9}, "the_same_rise_by_the_structures'_B3LYP-D4_kJ_per_mol": 37.0}, "rates": [{"celsius": 25, "barrier_by_ωB97M-V_kJ_per_mol": 49.2, "log10_of_the_rate_per_second_in_pure_water": {"ωB97M-V": 4.2, "PBE0-D3(BJ)": 5.3, "r²SCAN-D4": 6.4, "LC-ωPBE-D3(BJ)": 4.7, "ωB97M-V in C-PCM": 2.8}}, {"celsius": 80, "barrier_by_ωB97M-V_kJ_per_mol": 59.4, "log10_of_the_rate_per_second_in_pure_water": {"ωB97M-V": 4.1, "PBE0-D3(BJ)": 5.0, "r²SCAN-D4": 6.0, "LC-ωPBE-D3(BJ)": 4.6, "ωB97M-V in C-PCM": 2.9}}, {"celsius": 160, "barrier_by_ωB97M-V_kJ_per_mol": 74.3, "log10_of_the_rate_per_second_in_pure_water": {"ωB97M-V": 4.0, "PBE0-D3(BJ)": 4.8, "r²SCAN-D4": 5.6, "LC-ωPBE-D3(BJ)": 4.4, "ωB97M-V in C-PCM": 3.1}}], "other_saddles_or_held_points": {"about": "These are the structures' own B3LYP-D4 energies, with no thermal terms, above the reactants' complex. None is on the paths above.", "list": [{"between": ["the reactants' complex", "intermediate 2"], "is_a_saddle": true, "energy_kJ_per_mol": 54.0, "changing_bonds_ang": ["O–H 1.25", "O–H 1.02", "O–H 1.18", "O–H 1.57"]}]}, "starts_in_the_search": 10505, "series": ["Si–OH on a siloxane cage, in which what changes is the cage", "Si–OH at a corner of the cage Si₄O₆, whose other corners bear H with each etchant"], "structures_ang": {"the separate cluster": ["O -0.024 -1.476 2.688", "Si -0.026 -0.721 1.277", "O 0.973 0.590 1.333", "Si 1.116 1.520 -0.035", "O 1.568 0.453 -1.224", "Si 0.613 -0.879 -1.489", "O -0.903 -0.265 -1.765", "Si -1.562 0.739 -0.619", "O -0.441 1.946 -0.420", "O -1.494 -0.132 0.792", "O 0.506 -1.619 -0.007", "H -0.549 -2.275 2.850", "H 2.018 2.651 0.117", "H 1.099 -1.751 -2.548", "H -2.894 1.219 -0.951"], "the reactants' complex": ["O 0.825 3.314 -0.502", "Si 2.025 2.667 -1.450", "O 1.223 1.972 -2.726", "Si 0.035 0.863 -2.398", "O -1.011 1.649 -1.378", "Si -0.398 2.318 0.009", "O 0.379 1.062 0.773", "Si 1.556 0.228 -0.062", "O 2.261 -0.929 0.767", "O 2.611 1.388 -0.572", "O 0.774 -0.275 -1.441", "O 0.611 -2.719 1.640", "O -0.737 -2.767 -0.778", "O -1.056 -0.657 2.553", "O -2.671 -1.150 0.346", "H 3.045 3.626 -1.845", "H -0.602 0.309 -3.583", "H -1.394 2.978 0.839", "H 1.681 -1.680 1.145", "H -0.546 0.084 2.170", "H 0.124 -2.897 0.797", "H -1.495 -2.231 -0.437", "H -0.173 -2.109 -1.221", "H -1.333 -0.365 3.435", "H 0.004 -2.127 2.137", "H -3.513 -1.574 0.573", "H -2.226 -0.980 1.207"], "saddle 1": ["O -2.289 -2.637 -0.515", "Si -1.463 -1.913 0.730", "O 0.133 -2.006 0.279", "Si 0.580 -1.386 -1.193", "O -0.408 -2.145 -2.288", "Si -2.047 -1.997 -2.033", "O -2.317 -0.389 -1.883", "Si -1.495 0.553 -0.734", "O -2.167 1.987 -1.085", "O -1.858 -0.315 0.638", "O 0.079 0.191 -1.171", "O 0.557 0.197 2.749", "O -0.446 1.883 0.853", "O 2.003 2.144 -0.503", "O 2.810 0.082 1.191", "H -1.735 -2.513 2.028", "H 1.995 -1.540 -1.493", "H -2.843 -2.655 -3.060", "H -1.907 2.725 -0.514", "H 1.422 0.109 2.276", "H 0.773 0.629 3.589", "H -0.162 1.292 1.598", "H 0.395 2.226 0.487", "H 1.533 1.594 -1.157", "H 2.515 2.792 -1.009", "H 2.674 0.859 0.603", "H 3.667 0.231 1.617"], "intermediate 1": ["O 0.947 -2.221 1.910", "Si -0.699 -2.498 1.953", "O -0.988 -3.410 0.585", "Si -0.626 -2.656 -0.845", "O 0.988 -2.258 -0.723", "Si 1.486 -1.374 0.595", "O 0.603 0.015 0.540", "Si -1.084 -0.012 0.298", "O -2.079 1.167 0.888", "O -1.396 -1.058 1.687", "O -1.417 -1.220 -0.835", "O -0.130 3.579 -0.621", "O 0.742 0.180 -3.022", "O -0.894 1.140 -1.164", "O 1.694 2.535 1.109", "H -1.111 -3.185 3.172", "H -0.914 -3.479 -2.014", "H 2.924 -1.139 0.612", "H -2.444 0.953 1.759", "H 0.539 3.350 0.073", "H -0.812 4.095 -0.163", "H 1.253 -0.569 -2.676", "H 1.410 0.821 -3.312", "H -0.268 0.805 -1.871", "H -0.650 2.102 -0.965", "H 1.363 1.620 0.980", "H 1.563 2.719 2.052"], "saddle 2": ["O -3.122 1.496 -1.673", "Si -1.595 2.038 -2.029", "O -1.132 2.899 -0.681", "Si -1.179 2.140 0.796", "O -2.731 1.576 0.932", "Si -3.217 0.555 -0.297", "O -2.049 -0.557 -0.436", "Si -0.310 -0.236 -0.696", "O -0.027 -1.879 -0.558", "O -0.616 0.726 -2.065", "O -0.207 0.820 0.649", "O 2.113 -3.355 0.335", "O 1.450 -0.101 -1.029", "O 3.040 -0.907 0.610", "O 1.701 0.200 2.597", "H -1.550 2.839 -3.247", "H -0.792 3.015 1.896", "H -4.566 0.040 -0.078", "H -0.840 -2.367 -0.359", "H 1.318 -2.926 -0.067", "H 2.518 -3.870 -0.379", "H 2.305 -0.502 -0.194", "H 1.709 0.783 -1.332", "H 0.958 0.438 1.998", "H 2.853 -1.895 0.593", "H 2.648 -0.559 1.467", "H 1.320 -0.411 3.246"], "intermediate 2": ["O 0.635 -0.317 3.106", "Si -0.643 -1.376 2.951", "O -1.986 -0.458 3.275", "Si -2.175 0.861 2.268", "O -0.825 1.801 2.566", "Si 0.618 1.075 2.200", "O 0.525 0.587 0.632", "Si -0.591 -0.610 0.112", "O 0.663 -1.580 -0.679", "O -0.698 -1.765 1.363", "O -1.999 0.304 0.760", "O -1.328 -0.541 -1.394", "O 1.912 -0.610 -2.576", "O -0.291 -0.434 -3.927", "O 2.274 1.614 -1.276", "H -0.521 -2.528 3.837", "H -3.413 1.584 2.543", "H 1.767 1.934 2.463", "H 1.273 -1.987 -0.048", "H -2.154 -0.035 -1.361", "H -0.768 -0.461 -3.060", "H 2.129 0.310 -2.205", "H 1.401 -1.081 -1.746", "H 1.161 -0.480 -3.248", "H -0.504 0.430 -4.313", "H 1.894 2.411 -1.677", "H 1.643 1.352 -0.566"], "saddle 3": ["O -0.811 3.156 0.488", "Si -0.350 1.981 1.561", "O 1.272 2.245 1.807", "Si 2.276 2.296 0.479", "O 1.613 3.457 -0.502", "Si 0.034 3.160 -0.954", "O -0.001 1.633 -1.488", "Si 0.537 0.186 -0.587", "O 1.106 -1.357 0.136", "O -0.451 0.544 0.766", "O 2.069 0.859 -0.279", "O -0.015 -0.760 -1.851", "O -1.016 -3.317 -1.997", "O -2.273 -1.457 1.502", "O -0.471 -3.143 0.574", "H -1.122 2.005 2.798", "H 3.661 2.579 0.836", "H -0.471 4.171 -1.879", "H 1.675 -1.224 0.909", "H -0.611 -2.418 -2.065", "H -0.441 -0.226 -2.539", "H -0.431 -3.903 -2.501", "H -0.757 -3.385 -0.359", "H -1.692 -0.687 1.314", "H -2.402 -1.450 2.463", "H 0.310 -2.304 0.384", "H -1.240 -2.640 0.983"], "intermediate 3": ["O 1.021 -2.917 0.260", "Si -0.351 -2.081 -0.136", "O -1.141 -1.843 1.306", "Si -0.309 -1.120 2.555", "O 1.055 -2.043 2.743", "Si 2.010 -2.170 1.380", "O 2.222 -0.655 0.840", "Si 0.927 0.483 0.455", "O -0.350 1.798 0.092", "O 0.138 -0.583 -0.616", "O 0.184 0.328 1.964", "O -0.247 2.814 -2.315", "O -0.046 0.277 -3.281", "O 2.005 1.622 -0.064", "O -2.849 1.067 0.563", "H -1.172 -2.762 -1.130", "H -1.101 -1.018 3.774", "H 3.230 -2.930 1.629", "H -1.297 1.523 0.277", "H -1.086 3.216 -2.589", "H -0.187 1.958 -2.812", "H 0.791 0.064 -3.722", "H 0.038 -0.102 -2.379", "H 2.922 1.309 -0.046", "H -0.325 2.233 -0.821", "H -2.916 0.104 0.667", "H -3.167 1.427 1.406"], "saddle 4": ["O -1.950 0.111 -0.810", "Si -0.938 1.370 -0.422", "O -0.721 2.201 -1.837", "Si -0.142 1.329 -3.133", "O -1.270 0.125 -3.353", "Si -1.524 -0.891 -2.069", "O -0.036 -1.473 -1.660", "Si 1.173 -0.422 -1.207", "O 1.179 -1.746 0.706", "O 0.523 0.655 -0.104", "O 1.201 0.573 -2.578", "O -1.219 -1.506 1.906", "O -0.781 0.622 3.556", "O 1.641 1.265 2.408", "O 2.739 -0.833 -1.179", "H -1.426 2.193 0.674", "H 0.062 2.145 -4.322", "H -2.509 -1.931 -2.334", "H 1.271 -2.692 0.513", "H 2.305 0.608 2.667", "H -1.884 -1.252 1.247", "H -1.377 1.369 3.393", "H 0.097 0.914 3.207", "H 1.381 1.013 1.498", "H 0.291 -1.663 1.155", "H -1.138 -0.722 2.508", "H 3.053 -1.363 -0.433"], "the products' complex": ["O -1.629 1.249 -1.204", "Si -0.577 2.405 -0.650", "O 0.193 2.966 -2.008", "Si 0.957 1.867 -2.989", "O -0.213 0.751 -3.362", "Si -1.019 0.008 -2.117", "O 0.184 -0.655 -1.179", "Si 1.403 0.341 -0.630", "O 1.591 -1.600 2.317", "O 0.588 1.551 0.170", "O 2.003 1.060 -1.986", "O -2.170 -0.858 1.801", "O -0.063 0.541 2.909", "O -0.416 -2.719 0.711", "O 2.519 -0.393 0.228", "H -1.210 3.445 0.146", "H 1.598 2.461 -4.152", "H -2.018 -0.957 -2.549", "H 1.042 -0.860 2.679", "H 0.932 -2.178 1.871", "H -1.655 -1.615 1.439", "H 0.216 1.096 2.159", "H -0.876 0.089 2.573", "H -0.617 -3.625 0.431", "H -0.201 -2.225 -0.104", "H -2.799 -1.253 2.423", "H 2.237 -0.892 1.074"]}, "run_times": ["search by a learned potential (OrbMol-v2) plus a model of solvation (27 atoms): 805 s on 32 vCPUs (AMD EPYC).", "convergence of saddles, with the descents to their ends, by B3LYP-D4 in C-PCM water, in PySCF, 6 runs (27 atoms): 502 to 910 s each on 16 vCPUs (AMD EPYC, Intel Xeon).", "relaxation of the lowest candidates by B3LYP-D4 in C-PCM water, in PySCF, 6 runs (27 atoms): 103 to 1,094 s each on 16 vCPUs (AMD EPYC, Intel Xeon).", "vibrations by B3LYP-D4 in C-PCM water, in PySCF, 9 runs (27 atoms): 766 to 1,122 s each on 32 vCPUs (AMD EPYC, Intel Xeon).", "def2-TZVPD single points in PySCF, in four functionals in SMD water, and in ωB97M-V also in C-PCM and a vacuum, 11 runs (27 atoms): 658 to 1,158 s each on 8 vCPUs (AMD EPYC, Intel Xeon).", "search by a learned potential (OrbMol-v2) plus a model of solvation, 2 runs (12 to 15 atoms): 115 to 287 s each on 16 vCPUs (AMD EPYC).", "relaxation of the lowest candidates by B3LYP-D4 in C-PCM water, in PySCF (15 atoms): 135 s on 8 vCPUs (AMD EPYC).", "vibrations by B3LYP-D4 in C-PCM water, in PySCF (15 atoms): 245 s on 16 vCPUs (AMD EPYC).", "relaxation of the lowest candidates by B3LYP-D4 in C-PCM water, in PySCF, 2 runs (3 to 12 atoms): 17 to 133 s each on 4 vCPUs (AMD EPYC).", "vibrations by B3LYP-D4 in C-PCM water, in PySCF, 2 runs (3 to 12 atoms): 7 to 235 s each on 4 vCPUs (AMD EPYC, Intel Xeon).", "search by a learned potential (OrbMol-v2) plus a model of solvation (3 atoms): 10 s on 4 vCPUs (AMD EPYC).", "def2-TZVPD single points in PySCF, in four functionals in SMD water, and in ωB97M-V also in C-PCM and a vacuum, 3 runs (3 to 15 atoms): 18 to 479 s each on 4 vCPUs (AMD EPYC)."]}